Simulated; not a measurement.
{"what": "One Ar atom of 50 eV hits bare TiN(100), along the normal, as an ion from a plasma would", "aimed_at": "point 1 of an evenly scattered sequence", "series": "Other records change one of the energy, the projectile, the angle, the aim and the surface.", "method": "Born–Oppenheimer dynamics on r²SCAN forces from plane-wave PAW DFT in VASP, at a cutoff of 400 eV, with the PAW files Ti_sv_GW, N_GW_new and Ar_GW, the Γ point, Gaussian smearing of 0.2 eV and no dipole correction. Our script moved the atoms by velocity Verlet, with a varying time step. The slab was relaxed in r²SCAN, to forces of 0.03 eV/Å, and starts at rest, with no thermal or zero-point motion. The Ar arrives as a neutral atom with 50 eV far from the surface, and stands for an ion that has been neutralised on its way in. The atoms at the slab's back are on weak springs, with friction and a mass of at least 16 daltons, so that they take up the shock as a deep solid would. Atoms over 5.3 Å to the side of the first contact have a weaker friction, which takes up what would have spread sideways, unless the projectile has touched them or they're off their sites. Spin-polarised states are tried as atoms come loose, but only for H and for those with two or more unpaired electrons when free, and not always for fast ones, which can be taken out from 1 Å beyond a bond's length. If a trial's state is lower, and the atom or group that gains the moment is loose, that gets the difference back as motion, having been pulled back by too high a state. Otherwise the difference is lost. Whatever comes clear of the slab is taken out of the cell, and its energy is corrected for the rest of its way by calculating it and the slab apart. The run ends 60 fs after the last atom had 1 eV or was on its way out, or at a limit of time or steps. It goes on for up to 510 fs after the hardest collision while a halogen, or a projectile heavier than He, is driven in and most of the energy is potential, since it may then rebound. If a bond has changed, an atom other than H is over 2 Å from its place, or the slab has gained or lost an atom, it's then relaxed with its back held, which is a sudden quench.", "surface": "The slab was cut from the bulk crystal, with 4 atomic layers. The lowest 2 are held at the bulk's places. For this impact it was repeated sideways, to 2.5 times the area and thickened by 2.1 Å of its crystal. The cell is Ti₁₀₀N₁₀₀, over 178 Å², and 8.5 Å thick. Here only 40 atoms count as its back, and the rest are free.", "known_errors": "This is one trajectory, and no yield or mean. The first collision changes smoothly with the aim and the energy, but what leaves and what damage stays can change wholly with a shift of a few tenths of an Å, as a real surface's vibrations would bring. The surface is undamaged, where one under a plasma is soon disordered. The electrons stay in their ground state, so an ion's neutralisation energy and any heating of the electrons are left out. Along the part of its path that lies no more than 1 Å outside the slab, Lindhard and Scharff's formula puts the projectile's loss to them at 1.5 eV (3% of its energy), which is only a rough guide for so slow an atom. The usual cells' sizes and frictions were tested with the learned potential NEP89 and a ZBL repulsion, on 780 impacts of Ar at 25 to 75 eV on 13 surfaces, against cells of about 800 to 1,500 atoms, which for the amorphous ones were wider but no deeper. The projectile's fate was the same in 97%, and the energy that it kept differed by a mean 0.4% of the impact's. Where either cell lost an atom off its top, both lost as many in about 70%. The counts of broken bonds differed by 28% of their mean. This sort of impact hasn't been checked against measurements.", "depths": "Depths count down from the host's top, which is the highest atom of its own elements in the slab at rest, outside any loose molecule, and are negative above that. Bonds are judged by distance.", "first_atoms_near_the_line_of_flight_in_r²SCAN": [{"atom": "N", "depth_Å": 0.0, "off_the_line_by_Å": 1.08, "bonded_to": "5 Ti", "its_shortest_bond_Å": 2.12, "Bader_charge_e": -1.77}, {"atom": "Ti", "depth_Å": 0.18, "off_the_line_by_Å": 1.12, "bonded_to": "5 N", "its_shortest_bond_Å": 1.99, "Bader_charge_e": 1.83}, {"atom": "Ti", "depth_Å": 2.18, "off_the_line_by_Å": 1.08, "bonded_to": "6 N", "its_shortest_bond_Å": 2.11, "Bader_charge_e": 1.76}, {"atom": "N", "depth_Å": 2.16, "off_the_line_by_Å": 1.12, "bonded_to": "6 Ti", "its_shortest_bond_Å": 1.99, "Bader_charge_e": -1.83}], "the_trajectory_in_r²SCAN": {"fs": 370, "steps": 180, "the_projectile's_greatest_depth_Å": 0.62, "its_closest_approaches_Å": {"N": 1.59, "Ti": 1.51}, "what_came_clear": [{"what": "Ar", "through": "the top", "clear_after_fs": 197, "kinetic_energy_far_away_eV": 7.13, "degrees_from_the_normal": 16, "turned_by_degrees": 164, "cost_of_the_rest_of_its_way_when_taken_out_eV": 0.01}], "greatest_kinetic_energy_of_one_of_the_slab's_atoms_eV": {"Ti": {"in_the_trajectory": 13.63, "from_a_head-on_collision_of_two_free_atoms": 49.59}, "N": {"in_the_trajectory": 5.63, "from_a_head-on_collision_of_two_free_atoms": 38.44}}, "where_the_energy_is_at_the_end_eV": {"the_motion_of_all_that_left": 7.13, "the_motion_of_all_that_stayed": 9.15, "potential_energy": 14.91, "taken_up_by_friction": 18.4, "lost_by_the_total's_error": 0.41}, "some_steps": {"columns": ["fs", "the projectile's depth, Å", "its kinetic energy, eV", "its nearest atom, Å", "the slab's kinetic energy, eV", "the potential energy, eV"], "rows": [[0.8, -3.92, 50.03, "N 4.07", 0.0, -0.03], [5.0, -3.27, 50.01, "N 3.44", 0.0, -0.03], [9.2, -2.62, 49.81, "N 2.84", 0.0, 0.18], [13.4, -1.97, 48.22, "N 2.26", 0.03, 1.74], [17.8, -1.33, 40.37, "N 1.79", 0.6, 9.0], [22.9, -0.7, 20.91, "Ti 1.51", 6.04, 23.13], [31.8, -0.09, 8.36, "N 1.82", 21.17, 20.35], [97.5, -0.21, 2.69, "Ti 2.34", 15.05, 30.7], [138.0, -2.03, 6.63, "N 2.98", 16.74, 22.06], [160.3, -3.27, 7.1, "Ti 3.45", 14.99, 21.63], [194.3, -5.2, 7.14, "Ti 4.58", 12.85, 21.55], [236.7, null, null, null, 12.14, 19.17], [361.9, null, null, null, 9.66, 14.8]]}}, "the_hardest_collision": {"about": "The step with the greatest force on the projectile, before anything had left. Its potential energy counts from the slab at rest and the projectile far away, and is a single point in each method on r²SCAN's structures. ", "fs": 22.9, "depth_Å": -0.7, "nearest_atom": "Ti", "distance_Å": 1.51, "r²SCAN_force_eV_per_Å": 47.9, "the_projectile's_kinetic_energy_eV": 20.91, "potential_energy_eV": {"r²SCAN": 23.13, "r²SCAN+rVV10": 22.91, "PBEsol": 21.78, "RPBE": 23.69}, "the_methods'_spread": "1.91 eV, which is 4% of the impact's energy"}, "afterwards": {"about": "The slab was relaxed in r²SCAN to forces of 0.07 eV/Å, which can leave a few tenths of an eV of strain. The lasting energy is that of this slab, and of each atom or group that was taken out, relaxed and at rest, over the untouched slab's and the free projectile's. The other methods' are single points on r²SCAN's structures. One k-point couples the damage to its periodic images, so each method's value includes +0.20 eV, by which a shifted 2×2 mesh changes r²SCAN's on the same structures.", "lasting_energy_eV (negative is downhill)": {"r²SCAN": 4.74, "r²SCAN+rVV10": 4.82, "PBEsol": 4.87, "RPBE": 4.36}, "methods_on_its_sign": "they agree", "starting_places_with_no_like_atom_within_1_Å": "1 N", "the_furthest_moves_of_over_1_Å": ["N from -1.04 -0.31 0.00 to -3.02 -2.49 -0.16", "N from -3.15 -2.43 0.00 to -4.37 -1.47 1.61"]}, "starting_structure": {"about": "36 atoms at and beneath the first contact, relaxed in r²SCAN. All places are in Cartesian Å, with x and y from the aim, and z from the host's top. The line of flight crosses x = y = 0 at z = 1.98.", "cell": [[12.673, 4.224, 0.0], [-4.224, 12.673, 0.0], [0.0, 0.0, 22.5]], "atoms": ["N -1.04 -0.31 0.00", "N 1.08 1.80 0.00", "N 1.08 -2.43 0.00", "N 3.19 -0.31 0.00", "N -3.15 1.80 0.00", "N -3.15 -2.43 0.00", "N -1.04 3.91 0.00", "N -1.04 -4.54 0.00", "Ti 1.08 -0.31 -0.18", "Ti -1.04 1.80 -0.18", "Ti -1.04 -2.43 -0.18", "Ti -3.15 -0.31 -0.18", "Ti 3.19 1.80 -0.18", "Ti 3.19 -2.43 -0.18", "Ti 1.08 3.91 -0.18", "Ti 1.08 -4.54 -0.18", "Ti -3.15 3.91 -0.18", "N 1.08 -0.31 -2.16", "N -1.04 1.80 -2.16", "N -1.04 -2.43 -2.16", "N -3.15 -0.31 -2.16", "N 3.19 1.80 -2.16", "N 3.19 -2.43 -2.16", "N 1.08 3.91 -2.16", "Ti -1.04 -0.31 -2.18", "Ti 1.08 1.80 -2.18", "Ti 1.08 -2.43 -2.18", "Ti 3.19 -0.31 -2.18", "Ti -3.15 1.80 -2.18", "Ti -3.15 -2.43 -2.18", "Ti -1.04 3.91 -2.18", "Ti 1.08 -0.31 -4.26", "Ti -1.04 1.80 -4.26", "Ti -1.04 -2.43 -4.26", "N -1.04 -0.31 -4.28", "N 1.08 1.80 -4.28"]}, "run_times": ["r²SCAN relaxation in VASP, 2 runs (200 atoms): 3,911 to 8,617 s each on 32 vCPUs (AMD EPYC).", "single points of a free atom or molecule in VASP, in several spin states (r²SCAN) (1 atoms): 32 s on 16 vCPUs (AMD EPYC).", "a leg of a r²SCAN trajectory in VASP, 6 runs (201 atoms): 6,581 to 12,600 s each on 32 vCPUs (AMD EPYC, Intel Xeon).", "r²SCAN relaxation in VASP, after an impact (200 atoms): 5,399 s on 32 vCPUs (Intel Xeon).", "single points in VASP (r²SCAN, r²SCAN+rVV10, PBEsol, RPBE), 3 runs (200 to 201 atoms): 2,329 to 2,937 s each on 32 vCPUs (AMD EPYC, Intel Xeon).", "single points of a free atom or molecule in VASP, in several spin states (r²SCAN, r²SCAN+rVV10, PBEsol, RPBE) (1 atoms): 54 s on 16 vCPUs (AMD EPYC).", "single point in VASP (r²SCAN), 2 runs (200 atoms): 4,034 to 5,166 s each on 32 vCPUs (AMD EPYC, Intel Xeon).", "r²SCAN single point in VASP, with Bader's charges by critic2 (200 atoms): 1,158 s on 32 vCPUs (AMD EPYC)."]}